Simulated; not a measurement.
{"formula": "Ba3LaRhO6", "space_group": "R-3c", "property": "infrared spectrum", "method": {"name": "r²SCAN, from the harmonic vibrations at Γ and the Born charges", "program": "dft", "known_error": "In our tests of r²SCAN on 200 measured infrared and Raman lines of 41 crystals, half of the frequencies were within 1.6% and nine in ten within 7%, soft ones worst, but no intensity was compared with a measurement."}, "notes": ["By symmetry, the optical modes are 4A1g + 10Eg, seen in Raman spectra alone; 6A2u + 11Eu, seen in infrared spectra alone; and 5A1u + 6A2g, seen in neither.", "Only a few kinds of bond are examined in naming a mode's motion, so it may also stretch others.", "The lines are at their harmonic, transverse frequencies. Stability away from Γ wasn't calculated. Intensities are areas, averaged over directions and for a mole of the formula as it's written. A relative one has the largest as 100, and is null where symmetry forbids the line. Brackets give the direction of the field that is absorbed. Only the main shares of the kinetic energy are given.", "The remaining notes are on the crystal's structure and ground state.", "In our tests on compounds of Rh, Ir, Pd, Pt or Au with oxygen or a halogen, the gap in r²SCAN was typically 30 to 50% narrower than HSE06's, which may itself be too wide."], "caution": "Some of these results are doubtful; see the notes after them.", "structure": {"cell": {"a": 10.356, "c": 11.926}, "sites": [["Ba", "18e", 0.3692, 0, 0.25], ["La", "6a", 0, 0, 0.25], ["Rh", "6b", 0, 0, 0], ["O", "36f", 0.0203, 0.1736, 0.3934]], "relaxed_in": "r²SCAN", "starting_structure": "a guess, made by putting other elements into another crystal's structure, and relaxing or resizing it with learned potentials"}, "values": {"infrared_active_lines": 17, "strongest_line_cm-1": 421, "its_intensity_km_per_mol": 2374, "total_intensity_km_per_mol": 7330, "highest_polar_longitudinal_frequency_cm-1": 531, "lines": [{"frequency_cm-1": 76, "symmetry": "Eg", "relative_intensity": null, "raman_active": true, "kinetic_energy": "Ba 56%, La 40%"}, {"frequency_cm-1": 85, "symmetry": "A2g", "relative_intensity": null, "raman_active": false, "kinetic_energy": "Ba 94%"}, {"frequency_cm-1": 86, "symmetry": "A2u (∥ c)", "relative_intensity": 0, "raman_active": false, "kinetic_energy": "Ba 88%"}, {"frequency_cm-1": 87, "symmetry": "Eg", "relative_intensity": null, "raman_active": true, "kinetic_energy": "Ba 83%"}, {"frequency_cm-1": 87, "symmetry": "A1g", "relative_intensity": null, "raman_active": true, "kinetic_energy": "Ba 99%"}, {"frequency_cm-1": 90, "symmetry": "Eu (⊥ c)", "relative_intensity": 0, "raman_active": false, "kinetic_energy": "Ba 98%"}, {"frequency_cm-1": 103, "symmetry": "A2u (∥ c)", "relative_intensity": 3, "raman_active": false, "kinetic_energy": "Ba 54%, La 23%, Rh 17%"}, {"frequency_cm-1": 110, "symmetry": "A2g", "relative_intensity": null, "raman_active": false, "kinetic_energy": "Ba 77%, La 20%"}, {"frequency_cm-1": 120, "symmetry": "Eg", "relative_intensity": null, "raman_active": true, "kinetic_energy": "Ba 91%"}, {"frequency_cm-1": 121, "symmetry": "Eu (⊥ c)", "relative_intensity": 7, "raman_active": false, "kinetic_energy": "Ba 61%, Rh 21%"}, {"frequency_cm-1": 128, "symmetry": "A1u", "relative_intensity": null, "raman_active": false, "kinetic_energy": "Ba 100%"}, {"frequency_cm-1": 136, "symmetry": "Eu (⊥ c)", "relative_intensity": 30, "raman_active": false, "kinetic_energy": "Rh 48%, O 26%, Ba 23%", "motion": "shifts RhO₆ groups"}, {"frequency_cm-1": 140, "symmetry": "Eu (⊥ c)", "relative_intensity": 8, "raman_active": false, "kinetic_energy": "Ba 30%, Rh 29%, La 22%"}, {"frequency_cm-1": 148, "symmetry": "Eu (⊥ c)", "relative_intensity": 10, "raman_active": false, "kinetic_energy": "La 44%, Ba 31%"}, {"frequency_cm-1": 158, "symmetry": "Eg", "relative_intensity": null, "raman_active": true, "kinetic_energy": "Ba 69%, La 24%"}, {"frequency_cm-1": 174, "symmetry": "A2g", "relative_intensity": null, "raman_active": false, "kinetic_energy": "La 47%, O 39%"}, {"frequency_cm-1": 191, "symmetry": "A1u", "relative_intensity": null, "raman_active": false, "kinetic_energy": "Rh 75%, O 25%", "motion": "shifts RhO₆ groups"}, {"frequency_cm-1": 192, "symmetry": "A2g", "relative_intensity": null, "raman_active": false, "kinetic_energy": "O 70%, La 15%", "motion": "turns RhO₆ groups"}, {"frequency_cm-1": 202, "symmetry": "A2u (∥ c)", "relative_intensity": 47, "raman_active": false, "kinetic_energy": "La 42%, O 28%, Rh 27%"}, {"frequency_cm-1": 202, "symmetry": "A1g", "relative_intensity": null, "raman_active": true, "kinetic_energy": "O 99%", "motion": "turns RhO₆ groups"}, {"frequency_cm-1": 233, "symmetry": "Eg", "relative_intensity": null, "raman_active": true, "kinetic_energy": "O 97%"}, {"frequency_cm-1": 245, "symmetry": "A2u (∥ c)", "relative_intensity": 0, "raman_active": false, "kinetic_energy": "O 98%", "motion": "bends RhO₆ groups"}, {"frequency_cm-1": 270, "symmetry": "A1u", "relative_intensity": null, "raman_active": false, "kinetic_energy": "O 99%", "motion": "bends RhO₆ groups"}, {"frequency_cm-1": 276, "symmetry": "Eg", "relative_intensity": null, "raman_active": true, "kinetic_energy": "O 94%", "motion": "turns RhO₆ groups"}, {"frequency_cm-1": 283, "symmetry": "Eu (⊥ c)", "relative_intensity": 2, "raman_active": false, "kinetic_energy": "O 93%", "motion": "bends RhO₆ groups"}, {"frequency_cm-1": 303, "symmetry": "Eu (⊥ c)", "relative_intensity": 7, "raman_active": false, "kinetic_energy": "O 83%, Rh 16%", "motion": "bends RhO₆ groups"}, {"frequency_cm-1": 320, "symmetry": "Eg", "relative_intensity": null, "raman_active": true, "kinetic_energy": "O 93%", "motion": "bends RhO₆ groups"}, {"frequency_cm-1": 335, "symmetry": "Eu (⊥ c)", "relative_intensity": 0, "raman_active": false, "kinetic_energy": "O 86%", "motion": "bends RhO₆ groups"}, {"frequency_cm-1": 355, "symmetry": "Eu (⊥ c)", "relative_intensity": 0, "raman_active": false, "kinetic_energy": "O 98%", "motion": "bends RhO₆ groups"}, {"frequency_cm-1": 356, "symmetry": "Eg", "relative_intensity": null, "raman_active": true, "kinetic_energy": "O 100%", "motion": "bends RhO₆ groups"}, {"frequency_cm-1": 358, "symmetry": "A2g", "relative_intensity": null, "raman_active": false, "kinetic_energy": "O 88%", "motion": "bends RhO₆ groups"}, {"frequency_cm-1": 359, "symmetry": "A2u (∥ c)", "relative_intensity": 81, "raman_active": false, "kinetic_energy": "O 64%, Rh 35%"}, {"frequency_cm-1": 383, "symmetry": "A2u (∥ c)", "relative_intensity": 0, "raman_active": false, "kinetic_energy": "O 90%", "motion": "stretches La–O"}, {"frequency_cm-1": 399, "symmetry": "A1u", "relative_intensity": null, "raman_active": false, "kinetic_energy": "O 77%, Rh 23%", "motion": "stretches Rh–O antisymmetrically"}, {"frequency_cm-1": 421, "symmetry": "Eu (⊥ c)", "relative_intensity": 100, "raman_active": false, "kinetic_energy": "O 76%, Rh 22%", "motion": "stretches Rh–O antisymmetrically"}, {"frequency_cm-1": 437, "symmetry": "Eg", "relative_intensity": null, "raman_active": true, "kinetic_energy": "O 100%", "motion": "stretches Rh–O antisymmetrically"}, {"frequency_cm-1": 447, "symmetry": "A1g", "relative_intensity": null, "raman_active": true, "kinetic_energy": "O 100%", "motion": "bends RhO₆ groups"}, {"frequency_cm-1": 454, "symmetry": "Eg", "relative_intensity": null, "raman_active": true, "kinetic_energy": "O 99%", "motion": "stretches Rh–O antisymmetrically"}, {"frequency_cm-1": 462, "symmetry": "Eu (⊥ c)", "relative_intensity": 13, "raman_active": false, "kinetic_energy": "O 86%"}, {"frequency_cm-1": 478, "symmetry": "A2g", "relative_intensity": null, "raman_active": false, "kinetic_energy": "O 99%", "motion": "stretches Rh–O symmetrically"}, {"frequency_cm-1": 501, "symmetry": "A1u", "relative_intensity": null, "raman_active": false, "kinetic_energy": "O 99%", "motion": "bends RhO₆ groups"}, {"frequency_cm-1": 519, "symmetry": "A1g", "relative_intensity": null, "raman_active": true, "kinetic_energy": "O 100%", "motion": "stretches Rh–O symmetrically"}]}, "ground_state": {"method": "r²SCAN", "program": "dft", "energy_above_hull_meV_per_atom": 0, "magnetic_order": "none"}, "notes_on_the_results": {"notes": ["The second strongest line, at 359 cm⁻¹, is 81% as strong as the strongest, so a small error could make them change places.", "The Born charges, as means over directions and each element's atoms, are 2.85 for Ba, 4.03 for La, 1.45 for Rh and −2.34 for O. A line's dipole needn't follow from the mean Born charges, since their principal values run from 2.26 to 3.47 for Ba, from 2.64 to 6.80 for La and from −3.00 to −1.67 for O."]}, "run_times": {"this_property": ["r²SCAN DFPT Γ-point phonons, permittivity and Born charges with their ground state (22 atoms, 54 k-points, further k-points of its own for the field's response): 72 s on 16 vCPUs (AMD EPYC)."]}}